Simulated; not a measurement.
{"reaction": "W(OH)Cl4 + H2O → W(OH)2Cl3 + HCl", "what": "Protolysis in the gas: the OH of H2O takes the place of Cl on W, and that leaves with its H.", "about": "One reaction of two uncharged molecules in the gas. The first is a precursor for atomic layer or chemical vapour deposition, a fragment of one or the product of its earlier exchanges, and the other a co-reactant, etchant, by-product or radical that it may meet. Such reactions run where doses overlap, and are only analogues of those on a surface. The reaction was listed by rule, so the same pair may react faster in another way, and its molecules may never have been made. Each is taken as a monomer, though some, such as BH3 and many of Al's, dimerise. Formulas show which atoms are joined, and no multiple bonds.", "method": {"program": "PySCF 2.15.1, in Gaussian basis sets with density fitting. Elements beyond Kr have scalar-relativistic core potentials, and lighter ones no relativity.", "search": "The learned potential OrbMol-v2 searched each molecule's shapes, conformers and spins. It sought the path from random guesses with the bonds half made, and by drawing the free molecules together, and followed each saddle down on both sides. Isomers of one complex are taken to interconvert freely.", "structures": "The lowest few forms of each molecule and the lowest path's saddles were relaxed in ωB97X-D3(BJ), in def2-TZVP with def2-SVP on C and H. So were that path's intermediates, and the reactants' complex and the deepest one where the potential binds them by over 34 kJ/mol, in one whole spin. That functional also gave the harmonic vibrations (by finite differences), the dipoles, the Mayer bond orders and the Hirshfeld charges, whose free atoms are spherical, spin-restricted Hartree–Fock ones.", "energies": "Single points on those structures in def2-TZVPD, with no counterpoise correction. ωB97M-V is the main method, and each molecule has the spin that is lowest in it. Open shells are unrestricted, and so is a singlet saddle, pair's complex or molecule with a partly filled d shell, where ωB97X-D3(BJ) finds that lower. Those states were tested for stability only in that functional, from which the others start. The d⁰ molecules of Cr, Ru and Os were tested too, unless a doubt says otherwise, but are taken as open shells only where all four functionals prefer that by 8 kJ/mol or more, since exact exchange favours it. Other singlet molecules are restricted and untested. r²SCAN has no exact exchange, and usually puts barriers too low. Spin–orbit coupling is left out, but for the levels of free O, OH and halogen atoms, which are from separate first-order PBE0 runs in our DFT code.", "CCSD(T)": "On restricted Hartree–Fock orbitals with a frozen core, in def2-TZVPP, plus MP2's change on going to def2-QZVPP. It isn't extrapolated to a complete basis. Transition metals' outer s and p shells, and the d shells of Ga to Br and In to I, are correlated in these valence bases with no counterpoise correction, which overbinds their saddles and complexes (by up to 26 kJ/mol, or 39%, in a few tests in MP2).", "thermal_terms": "Ideal gases at 1 bar, of rigid rotors with unscaled harmonic vibrations, each in one conformer. The entropy of modes under about 100 cm⁻¹ is damped by Grimme's formula. All the methods share these terms.", "rates": "Transition-state theory from the free reactants over each saddle, with Eckart's tunnelling. That is in series with their meeting, as hard spheres 5 Å across, and with the products' parting, by detailed balance with such a meeting (or for a single product, with its falling apart at kT/h). They're forward rates, in the limit of high pressure, with any complex in a steady state. An error of 10 kJ/mol changes one eightfold at 300 °C. The shared entropies' error can be tenfold too, and isn't in the spread."}, "known_errors": ["Against measurements on small molecules, ωB97M-V missed three of our five marks. Its reaction enthalpies are off by 7 kJ/mol on average (8%) in 27 cases with no transition metal, which passed, and by 20 (24%) in 14 with one, which missed. Its 16 rates of abstraction are off threefold on average, which passed. Its 12 other rates are off twentyfold, and their changes between like cases by 106%, which missed. The worst are its only two of transition metals: Ti(NMe2)4 with NH3 is ten million times too slow, for no known reason, and Fe(CO)4 with H2, which changes spin, 20,000 times too fast. Its 20 activation energies are off by 7 kJ/mol (42%), which missed. In that order CCSD(T), which lacks that Ti case, is off by 6%, 16%, elevenfold, eightfold and 21%. Four more cases have no calculated rate. Nearly all the rates are of silanes and germanes, and none is of Mo, W, Ru, Rh or Ir, nor of an exchange between centres, a silylation, an addition to an oxo or a transfer of O.", "In 47 random cases with a rate, most of them small, a separate search from other random starts gave one over ten times higher in 1 (2%), by 300,000 times, and over ten times lower in 2.", "DFT refines only the potential's lowest saddle for a stage, unless that fails. "], "molecules": {"W(OH)Cl4": {"spin": "doublet", "reacting_bonds": ["W–Cl 2.24 Å, order 1.20"], "charges_e": ["W +0.59"], "dipole_D": 1.82, "symmetry_number": 1}, "H2O": {"spin": "singlet", "reacting_bonds": ["H–O 0.96 Å, order 1.00"], "dipole_D": 2.05, "symmetry_number": 2}, "W(OH)2Cl3": {"spin": "doublet", "reacting_bonds": ["W–O 1.85 Å, order 1.24"], "charges_e": ["W +0.66"], "dipole_D": 2.5, "symmetry_number": 1}, "HCl": {"spin": "singlet", "reacting_bonds": ["H–Cl 1.28 Å, order 0.99"], "dipole_D": 1.26, "symmetry_number": 1}}, "reaction_enthalpy_at_298_K_kJ_mol": {"ωB97M-V": -12.5, "PW6B95-D3(BJ)": -3.3, "PBE0-D3(BJ)": -2.6, "r²SCAN-D4": -7.3, "CCSD(T)": -9.2, "range": "9.9 kJ/mol, of values near zero", "signs": "agree"}, "of_which_zero_point_kJ_mol": -5.8, "reaction_entropy_at_298_K_J_mol_K": -6.9, "ωB97M-V_reaction_free_energy_at_1_bar_kJ_mol": {"100 °C": -10.0, "200 °C": -9.7, "300 °C": -9.4, "400 °C": -9.4}, "paths": [{"whole_spin": "doublet", "tries": 264, "path": "The lowest found. A lower one may exist.", "stages": [{"saddle_between": "the reactants' complex and the products' complex, by descents in DFT", "imaginary_mode_cm-1": "577i", "enthalpy_over_the_free_reactants_at_298_K_kJ_mol": {"ωB97M-V": -3.4, "PW6B95-D3(BJ)": 3.1, "PBE0-D3(BJ)": -2.7, "r²SCAN-D4": -11.2, "CCSD(T)": -1.1, "range": "14.3 kJ/mol, of values near zero", "signs": "differ"}, "of_which_zero_point_kJ_mol": -2.8, "entropy_at_298_K_J_mol_K": -157.8, "parting": ["W–Cl 2.70 Å, order 0.41", "H–O 1.42 Å, order 0.25"], "forming": ["W–O 1.99 Å, order 0.86", "H–Cl 1.42 Å, order 0.69"], "charge_on_the_first_reactants_atoms_e": -0.04, "spin_on_them": 0.99, "structure_Å": "W 0.00 0.00 0.00; Cl -0.50 -1.57 -1.53; Cl 0.86 1.90 1.72; Cl -0.92 1.66 -1.38; Cl 1.33 -1.47 1.16; O -1.43 -0.03 1.12; H -1.82 0.57 1.78; O 1.71 0.81 -0.60; H 1.66 1.58 0.59; H 1.58 1.43 -1.33"}], "lowest_complexes_found": [{"what": "the reactants' complex", "enthalpy_over_the_free_reactants_at_298_K_kJ_mol": {"ωB97M-V": -70.4, "PW6B95-D3(BJ)": -62.2, "PBE0-D3(BJ)": -61.6, "r²SCAN-D4": -63.5, "range": "8.8 kJ/mol, 14% of their mean size", "signs": "agree"}, "entropy_at_298_K_J_mol_K": -146.0, "parting": ["W–Cl 2.32 Å, order 1.03", "H–O 0.97 Å, order 0.94"], "forming": ["W–O 2.24 Å, order 0.42", "H–Cl 2.62 Å, order 0.00"], "charge_on_the_first_reactants_atoms_e": -0.24, "spin_on_them": 1.0}]}], "rates": {"°C": [100, 200, 300, 400], "log10_rate_constant_cm3_per_molecule_and_s": {"ωB97M-V": [-14.1, -14.0, -13.9, -13.8], "PW6B95-D3(BJ)": [-15.0, -14.7, -14.5, -14.3], "PBE0-D3(BJ)": [-14.1, -14.1, -14.0, -13.9], "r²SCAN-D4": [-13.1, -13.2, -13.3, -13.3], "CCSD(T)": [-14.4, -14.3, -14.1, -14.0], "range": [1.9, 1.5, 1.2, 1.0]}, "ωB97M-V_log10_chance_per_collision": [-4.8, -4.8, -4.7, -4.7], "ωB97M-V_limited_at_300_°C_by": "a saddle", "ωB97M-V_tunnelling_factor_at_the_highest_saddle": [1.2, 1.1, 1.1, 1.1]}, "doubts": ["An open 5d shell has strong spin–orbit coupling, which is left out, and can move these energies by tens of kJ/mol."], "run_times": ["search over shapes, conformers and spins, with the learned potential OrbMol-v2, 4 runs (2 to 8 atoms): 10 to 31 s each on 4 vCPUs (AMD EPYC, Intel Xeon).", "ωB97X-D3(BJ) relaxations and vibrations, and single points in four functionals, in PySCF, 2 runs (7 to 8 atoms): 1,979 to 2,306 s each on 16 vCPUs (AMD EPYC).", "ωB97X-D3(BJ) relaxations and vibrations, and single points in four functionals, in PySCF, 2 runs (2 to 3 atoms): 8 to 18 s each on 4 vCPUs (AMD EPYC).", "search for a reaction's path, with the learned potential OrbMol-v2, 2 runs (10 atoms): 198 to 444 s each on 16 vCPUs (AMD EPYC).", "ωB97X-D3(BJ) saddle search and vibrations, and single points in four functionals, in PySCF (10 atoms): 4,516 s on 8 vCPUs (AMD EPYC).", "ωB97X-D3(BJ) relaxation of a complex, its vibrations, and single points in four functionals, in PySCF (10 atoms): 1,796 s on 8 vCPUs (AMD EPYC).", "CCSD(T) in a triple-zeta basis, and MP2 in that and a quadruple-zeta one, in PySCF (10 atoms): 8,605 s on 32 vCPUs (AMD EPYC).", "CCSD(T) in a triple-zeta basis, and MP2 in that and a quadruple-zeta one, in PySCF, 2 runs (7 to 8 atoms): 3,582 to 5,990 s each on 16 vCPUs (AMD EPYC).", "CCSD(T) in a triple-zeta basis, and MP2 in that and a quadruple-zeta one, in PySCF, 2 runs (2 to 3 atoms): 4 to 5 s each on 4 vCPUs (AMD EPYC)."]}